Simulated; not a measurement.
{"series": "Adsorption of the compounds MCl4 on Si(110), with one H on each top Si atom", "what_changes": "the central atom M", "about": "These values are gathered from the members' own records, and the series may have further members that aren't given here. A pair of members is compared in the methods that have both. The methods disagree on it if two put it in opposite orders, each by more than any stated margin, and it's otherwise too close to tell if one is within that margin. Signs are counted likewise. A percentage is null where the mean size is within the margin. Agreement between methods doesn't show that they're right.", "quantities": [{"quantity": "adsorption energy, in eV", "methods_and_checks": ["Plane-wave PAW DFT, with one adsorbate in a periodic slab's cell. A learned potential proposed the poses, r²SCAN+rVV10 relaxed the best, and the other functionals took its lowest structure, which they relaxed again on metals and left as it was elsewhere, so another form may be lower in them. Each value is for the lowest structure found in which the adsorbate stays whole, counted from the clean slab and the free adsorbate, and is negative for binding. A member that reacted in every start, or in effect in its lowest structure, is missing. Reactions weren't searched for and no barrier was calculated, so a member with no remark on a lower product may be only metastable too. Members can also differ in their cell, as each one's coverage shows, and unlike surfaces in their slab's thickness and in how fully they're ended."], "members": [{"member": "SiCl4", "note": "0.8 per nm²; no bond to the surface; its class is unchecked against measurements", "r²SCAN+rVV10": -0.3, "rev-vdW-DF2": -0.3, "RPBE-D3": -0.3, "HSE06-D3": -0.42, "ωB97M-V": -0.37}, {"member": "ZrCl4", "note": "0.8 per nm²; no bond to the surface; its class is unchecked against measurements", "r²SCAN+rVV10": -0.38, "rev-vdW-DF2": -0.36, "RPBE-D3": -0.4, "HSE06-D3": -0.54, "ωB97M-V": -0.46}, {"member": "HfCl4", "note": "0.8 per nm²; no bond to the surface; its class is unchecked against measurements", "r²SCAN+rVV10": -0.37, "rev-vdW-DF2": -0.35, "RPBE-D3": -0.39, "HSE06-D3": -0.53, "ωB97M-V": -0.46}], "agreement": {"margin": 0.05, "all methods": {"on_each_member's_sign": {"agree": 3, "disagree": 0}, "on_each_pair's_order": {"agree": 1, "disagree": 0, "too_close_to_tell": 2}}, "rev-vdW-DF2 against r²SCAN+rVV10": {"on_each_member's_sign": {"agree": 3, "disagree": 0}, "on_each_pair's_order": {"agree": 1, "disagree": 0, "too_close_to_tell": 2}, "mean_difference": 0.0133, "mean_absolute_difference_as_percent_of_the_mean_size": 3.8, "mean_absolute_difference_in_changes_between_members_as_percent_of_their_mean_size": 25.0}, "RPBE-D3 against r²SCAN+rVV10": {"on_each_member's_sign": {"agree": 3, "disagree": 0}, "on_each_pair's_order": {"agree": 2, "disagree": 0, "too_close_to_tell": 1}, "mean_difference": -0.0133, "mean_absolute_difference_as_percent_of_the_mean_size": 3.8, "mean_absolute_difference_in_changes_between_members_as_percent_of_their_mean_size": 25.0}, "HSE06-D3 against r²SCAN+rVV10": {"on_each_member's_sign": {"agree": 3, "disagree": 0}, "on_each_pair's_order": {"agree": 2, "disagree": 0, "too_close_to_tell": 1}, "mean_difference": -0.147, "mean_absolute_difference_as_percent_of_the_mean_size": 41.9, "mean_absolute_difference_in_changes_between_members_as_percent_of_their_mean_size": 50.0}, "ωB97M-V against r²SCAN+rVV10": {"on_each_member's_sign": {"agree": 3, "disagree": 0}, "on_each_pair's_order": {"agree": 2, "disagree": 0, "too_close_to_tell": 1}, "mean_difference": -0.08, "mean_absolute_difference_as_percent_of_the_mean_size": 22.9, "mean_absolute_difference_in_changes_between_members_as_percent_of_their_mean_size": 25.0}}}]}